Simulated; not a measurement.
{"series": "Adsorption of Ta(NtBu)(NEt2)3 on α-Al₂O₃(0001)", "what_changes": "how the surface is ended", "about": "These values are gathered from the members' own records, and the series may have further members that aren't given here. A pair of members is compared in the methods that have both. The methods disagree on it if two put it in opposite orders, each by more than any stated margin, and it's otherwise too close to tell if one is within that margin. Signs are counted likewise. A percentage is null where the mean size is within the margin. Agreement between methods doesn't show that they're right.", "quantities": [{"quantity": "adsorption energy, in eV", "methods_and_checks": ["Plane-wave PAW DFT, with one adsorbate in a periodic slab's cell. A learned potential proposed the poses, r²SCAN+rVV10 relaxed the best, and the other functionals took its lowest structure, which they relaxed again on metals and left as it was elsewhere, so another form may be lower in them. Each value is for the lowest structure found in which the adsorbate stays whole, counted from the clean slab and the free adsorbate, and is negative for binding. A member that reacted in every start, or in effect in its lowest structure, is missing. Reactions weren't searched for and no barrier was calculated, so a member with no remark on a lower product may be only metastable too. Members can also differ in their cell, as each one's coverage shows, and unlike surfaces in their slab's thickness and in how fully they're ended."], "members": [{"member": "bare α-Al₂O₃(0001)", "note": "0.7 per nm²; Ta bonded to the surface's O at 2.18 Å, with 1 Ta–N bond much stretched; its class is unchecked against measurements; its own record has a doubt", "r²SCAN+rVV10": -3.99, "rev-vdW-DF2": -3.43, "RPBE-D3": -3.74, "HSE06-D3": -4.41, "ωB97M-V": -4.26}, {"member": "fluorinated α-Al₂O₃(0001), with 15.3 bridging F per nm²", "note": "0.7 per nm²; no bond to the surface; its class is unchecked against measurements", "r²SCAN+rVV10": -0.86, "rev-vdW-DF2": -0.74, "RPBE-D3": -0.89, "HSE06-D3": -1.07, "ωB97M-V": -0.96}, {"member": "hydroxylated α-Al₂O₃(0001), with 15.3 bridging OH per nm²", "note": "0.7 per nm²; no bond to the surface; its class is unchecked against measurements", "r²SCAN+rVV10": -1.25, "rev-vdW-DF2": -1.05, "RPBE-D3": -1.32, "HSE06-D3": -1.41, "ωB97M-V": -1.38}], "agreement": {"margin": 0.05, "all methods": {"on_each_member's_sign": {"agree": 3, "disagree": 0}, "on_each_pair's_order": {"agree": 3, "disagree": 0}}, "rev-vdW-DF2 against r²SCAN+rVV10": {"on_each_member's_sign": {"agree": 3, "disagree": 0}, "on_each_pair's_order": {"agree": 3, "disagree": 0}, "mean_difference": 0.293, "mean_absolute_difference_as_percent_of_the_mean_size": 14.4, "mean_absolute_difference_in_changes_between_members_as_percent_of_their_mean_size": 14.1}, "RPBE-D3 against r²SCAN+rVV10": {"on_each_member's_sign": {"agree": 3, "disagree": 0}, "on_each_pair's_order": {"agree": 3, "disagree": 0}, "mean_difference": 0.05, "mean_absolute_difference_as_percent_of_the_mean_size": 5.7, "mean_absolute_difference_in_changes_between_members_as_percent_of_their_mean_size": 10.2}, "HSE06-D3 against r²SCAN+rVV10": {"on_each_member's_sign": {"agree": 3, "disagree": 0}, "on_each_pair's_order": {"agree": 3, "disagree": 0}, "mean_difference": -0.263, "mean_absolute_difference_as_percent_of_the_mean_size": 13.0, "mean_absolute_difference_in_changes_between_members_as_percent_of_their_mean_size": 8.3}, "ωB97M-V against r²SCAN+rVV10": {"on_each_member's_sign": {"agree": 3, "disagree": 0}, "on_each_pair's_order": {"agree": 3, "disagree": 0}, "mean_difference": -0.167, "mean_absolute_difference_as_percent_of_the_mean_size": 8.2, "mean_absolute_difference_in_changes_between_members_as_percent_of_their_mean_size": 5.4}}}]}